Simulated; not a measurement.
{"formula": "FrCeTe2", "space_group": "R-3m", "property": "magnetic ordering temperature, exchange couplings and magnons", "method": {"name": "r²SCAN+rVV10 fit to collinear orders' energies, with a classical Monte Carlo", "program": "The DFT code and UppASD 6.0.2", "known_error": "Our tests had too few crystals with such spins to give its error."}, "notes": ["These values belong to the calculated collinear order, which may well not be the real one, and another order would have others.", "The couplings are from the energies of collinear orders, with the relaxed crystal held. 14 runs were made, in cells of up to 16 atoms. The k-meshes have 15 to 32 points.", "The Curie–Weiss temperature is much rougher than an ordering temperature, and can have the wrong sign where couplings compete.", "With the same couplings, quantum spins S would have mean-field and Curie–Weiss temperatures (S + 1)/S times as large as these classical ones.", "The remaining notes are on the crystal's structure and ground state.", "Two compounds that might be among its lowest competing phases, Fr₃Ce₁₁Te₁₈ (structure by analogy, space group C2/m, with 32 atoms in its primitive cell) and FrCe₃Te₅ (structure by analogy, space group Pnma, with 36 atoms in its primitive cell), went uncalculated, so the energy above the hull may be too low.", "Nearly all the compounds of Fr from which the hull is built are copies of like elements' compounds, so a missing competing phase is likelier than usual.", "r²SCAN leaves the 4f electron of trivalent Ce at the Fermi level, which can make an insulator a metal. A partly filled 4f shell has several states in r²SCAN, and a calculation can end in one that is up to 0.1 eV per atom above the lowest.", "r²SCAN+rVV10 can choose the wrong magnetic order, or give one to a crystal that really has none."], "caution": "Some of these results are doubtful; see the notes after them.", "structure": {"cell": {"a": 4.694, "c": 27.074}, "sites": [["Fr", "3a", 0, 0, 0], ["Ce", "3b", 0, 0, 0.5], ["Te", "6c", 0, 0, 0.2308]], "relaxed_in": "r²SCAN+rVV10", "starting_structure": "a guess, made by putting other elements into another crystal's structure, with its cell estimated from like compounds, by learned potentials and a fit to DFT's volumes"}, "values": {"neel_temperature_K": null}, "ground_state": {"method": "r²SCAN+rVV10", "program": "dft", "energy_above_hull_meV_per_atom": 0, "magnetic_order": "antiferromagnetic"}, "notes_on_the_results": {"notes": ["Because of the f moments of Ce, none of the figures below is given as a value.", "They are fitted to E = −Σ J e·e over pairs of unit vectors, so a positive J favours parallel spins. There are 4 couplings, out to 9.4 Å, which take in those of longer bonds. Of the couplings, 1 is too small to tell from none, and taken as none. The fit misses the energies by 0.02 meV per spin, where those energies span 1.1 meV per spin. The spins are Ce 1.0 μB, by the orders' net moments. Spin–orbit coupling is left out, and the functional describes the f moments of Ce badly, so what follows may be far from the truth. One of the orders lies 0.15 meV per spin below the calculated order.", "The chief couplings in meV, each with the first atom's number of such neighbours and how their spins lie: Ce–Ce −0.25 (6 at 4.69 Å, 67% opposed), +0.01 (6 at 8.13 Å, 67% opposed), −0.03 (6 at 9.39 Å, parallel).", "All of one atom's couplings add up to: Ce +0.29 meV. In such a sum each counts as positive where it favours this order. In the model, parallel spins lie 0.96 meV per spin above this order, with the structure held.", "Cooled in UppASD, the model ends in a spiral or canted state, 0.32 meV per spin below this order. That gain is 69.2% of the cooled state's energy. In that state the Ce–Ce pairs at 4.69 Å that are parallel in this order have a mean cosine of −0.50, and the Ce–Ce pairs at 4.69 Å that are opposed in this order have a mean cosine of −0.50.", "In a classical Monte Carlo (UppASD) the cooled state orders at 1.5 K, against 3.6 K in mean field. That state isn't the collinear order that was calculated. In one direction its order has next to no stiffness, since its layers or chains are hardly coupled or since couplings cancel, and a lone layer or chain of such spins never quite orders. So the Monte Carlo's figure is only an estimate: the temperature at which the order spreads across the finite sample that was simulated, or across one of its layers. Whether and where the real crystal orders would depend on its anisotropy and on quantum fluctuations, which are left out. The Curie–Weiss temperature is −6.3 K for these classical spins.", "The remaining notes are on the crystal's structure and ground state.", "Beside the open 4f shell of trivalent Ce, the gap in r²SCAN+rVV10 usually opens at the 4f levels, and one of this size was typically a third of HSE06's in our tests."]}, "run_times": {"this_property": ["r²SCAN+rVV10 single point, 6 runs (8 atoms, spin-polarised): from 79 s to 3.6 min (both of those: 25 k-points) on 4 vCPUs (Intel Xeon), summing to 16 min.", "r²SCAN+rVV10 single point, 8 runs (16 atoms, spin-polarised): from 45 s (16 k-points) to 4.3 min (24 k-points) on 16 vCPUs, summing to 16 min.", "UppASD, classical Heisenberg Monte Carlo temperature scan with the model's ground state (2 spins and 18 couplings per cell, supercells of some thousands of spins): 76 s on 16 vCPUs (AMD EPYC).", "Together these used 5.8 vCPU-hours."]}}